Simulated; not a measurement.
{"formula": "Ra2Lu(BO3)2Cl", "space_group": "P2_1/m", "property": "orbital make-up of the electronic states", "method": {"name": "r²SCAN, with Löwdin's projections of the states", "program": "our DFT code", "known_error": "In our tests on 61 crystals, our DFT code and VASP agreed within 0.05 eV on a centre and 1 point on a share nine times in ten, but another choice of orbitals often changes a share by 10 to 60% of itself, and typically moves a centre by 0.1 eV, or by 0.3 for an early metal's d and 0.7 for a metal's p."}, "notes": ["Our DFT code projects the states on free atoms' orbitals, made orthogonal by Löwdin's method, and our own script averages over energy, so counts and shares are approximate.", "A shell's centre is the mean energy of the middle 80% of its filled states, over all its element's atoms, and its marks are the means around their 10% and 90% points. Its count includes its share of the bonds, so a formally empty shell has one too.", "What a shell has below the lowest energy that is counted, as in the 2s bands of N, O and F, is left out, so its count can be short.", "Energies are from the valence-band top, and states are counted down to −12 eV. A shell may have gaps between its marks, so its centre is a mean and needn't be a level. Weight in a distant band can pull a mark far out, and the centre too.", "The shares of the highest filled and the lowest empty state are means over any states that are degenerate with them. Those within 0.3 eV can differ, since a flatter band nearby can outweigh that state.", "The empty d shell of Ra is projected on for the shares, and not for the counts.", "The d shells of Ra and Lu are wide enough to take in part of the neighbours' states, so their weight in the filled states can be too high.", "r²SCAN puts Lu's filled 4f levels too high, so their centre is too shallow, and their share of the highest filled states can be too high.", "These states are calculated without spin–orbit coupling, which would split Lu 4f.", "The remaining notes are on the crystal's structure and ground state.", "Nearly all the compounds of Ra from which the hull is built are copies of like elements' compounds, so a missing competing phase is likelier than usual.", "The gap in r²SCAN is typically 20 to 30% too narrow, by our tests."], "caution": "Some of these results are doubtful; see the notes after them.", "values": {"filled_shells": {"Lu 5d": {"electrons_per_atom": 1.2, "centre_eV": -3.31, "lower_mark_eV": -6.0, "upper_mark_eV": -1.0}, "Lu 4f": {"electrons_per_atom": 14.0, "centre_eV": -1.8, "lower_mark_eV": -2.1, "upper_mark_eV": -1.3}, "B 2p": {"electrons_per_atom": 1.1, "centre_eV": -4.08, "lower_mark_eV": -5.7, "upper_mark_eV": -2.9}, "O 2p": {"electrons_per_atom": 5.0, "centre_eV": -2.43, "lower_mark_eV": -5.3, "upper_mark_eV": -0.5}, "Cl 3p": {"electrons_per_atom": 5.8, "centre_eV": -2.28, "lower_mark_eV": -2.8, "upper_mark_eV": -1.7}}, "shares_within_0.3_eV_of_the_valence_band_top_percent": {"O 2p": 90, "Lu 4f": 4, "Ra 6d": 3, "Cl 3p": 1, "Lu 5d": 1, "the rest": 2}, "shares_within_0.3_eV_of_the_conduction_band_bottom_percent": {"Ra 6d": 21, "O 2p": 2, "B 2p": 2, "Lu 5d": 1, "Cl 3p": 1, "the rest": 73}, "shares_of_the_highest_filled_state_percent": {"O 2p": 96, "Lu 4f": 1, "Cl 3p": 1, "Lu 5d": 1, "the rest": 1}, "shares_of_the_lowest_empty_state_percent": {"Ra 6d": 16, "B 2p": 1, "Lu 5d": 1, "O 2p": 1, "the rest": 81}}, "structure": {"cell": {"a": 6.454, "b": 5.311, "c": 11.572, "beta": 96.44}, "sites": [["Ra", "2e", 0.0926, 0.25, 0.202], ["Ra", "2e", 0.3453, 0.25, 0.5799], ["Lu", "2e", 0.3506, 0.25, 0.917], ["B", "2e", 0.6216, 0.25, 0.2658], ["B", "2e", 0.7914, 0.25, 0.9333], ["O", "2e", 0.487, 0.25, 0.3498], ["O", "2e", 0.9933, 0.25, 0.9107], ["O", "4f", 0.3005, 0.5263, 0.7732], ["O", "4f", 0.3247, 0.532, 0.0589], ["Cl", "2e", 0.8528, 0.25, 0.5907]], "relaxed_in": "r²SCAN", "starting_structure": "a guess, made by putting other elements into another crystal's structure, with its cell estimated from like compounds, by learned potentials and a fit to DFT's volumes"}, "ground_state": {"method": "r²SCAN", "program": "our DFT code", "energy_above_hull_meV_per_atom": 0, "magnetic_order": "none"}, "notes_on_the_results": {"notes": ["The rest of the states lies in shells that aren't named, such as most elements' outer s, or in no orbital, as between the atoms. At the conduction-band bottom it is so large that the named shells are a poor description. Most metals' empty p shells aren't projected on, so their neighbours' counts and shares take in part of that weight."]}, "run_times": {"this_property": ["Our DFT code, r²SCAN single point with density of states, 2 runs (24 atoms, 60 k-points, 495-point k-mesh for the density of states): 87 s to 2.6 min each on 16 vCPUs (Intel Xeon).", "Of these, the runs added for the analysis of the shells (methods run: r²SCAN) used 23 vCPU-minutes.", "Of these, the runs added for the analysis of the band edges (methods run: r²SCAN) used 42 vCPU-minutes.", "A calculation may also rest on runs that weren't added for it."]}}